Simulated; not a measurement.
{"series": "The cleavage of fcc Cu, with La on Cu sites, 1 in 4 cells", "what_changes": "the plane", "about": "These values are gathered from the members' own records, and the series may have further members that aren't given here. A pair of members is compared in the methods that have both. The methods disagree on it if two put it in opposite orders, each by more than any stated margin, and it's otherwise too close to tell if one is within that margin. Signs are counted likewise. A percentage is null where the mean size is within the margin. Agreement between methods doesn't show that they're right.", "quantities": [{"quantity": "the change in the relaxed work of separation, in eV for each guest", "methods_and_checks": ["The work of separation is the energy to part the crystal at a cut, per unit area, and so is the sum of the two new faces' energies. The rigid one moves the two sides apart with no atom relaxed, and the traction is its slope with the opening. The relaxed work's change for each guest is the guest's energy on the new face less that in the crystal, which is the segregation energy in Rice and Wang's theory of embrittlement. A negative one weakens the crystal. The number of guests is fixed, as in a fast fracture, and every cell is neutral. r²SCAN relaxed a member in VASP 6.6.1 (a patched build), and any other functional is a single point on its structures, strained to its own lattice but for HSE06 and r²SCAN+rVV10. On the cases calculated so far, the main method missed its check against published measurements, most of them taken from abstracts or at second hand: against solutes' measured enthalpies of segregation to elements' surfaces, the sign was right in 63 of 69. The size was off by 85% (0.33 eV) at the median of 30, and typically 1.7 times the measured one, and the order was right in 87% of the pairs whose measurements differ by over 30%."], "members": [{"member": "(1 1 1)", "note": "The guests by themselves part the crystal by 2.2 Å, so the work is only what is left of it. A work under about 0.02 J/m², or a traction under about 0.5 GPa, is within its error of zero."}, {"member": "(1 0 0)", "r2SCAN": -3.5, "PBEsol": -3.21, "RPBE": -2.62, "r2SCAN+rVV10": -3.61}]}, {"quantity": "the change in the peak of the rigid traction, in per cent", "methods_and_checks": ["The work of separation is the energy to part the crystal at a cut, per unit area, and so is the sum of the two new faces' energies. The rigid one moves the two sides apart with no atom relaxed, and the traction is its slope with the opening. The relaxed work's change for each guest is the guest's energy on the new face less that in the crystal, which is the segregation energy in Rice and Wang's theory of embrittlement. A negative one weakens the crystal. The number of guests is fixed, as in a fast fracture, and every cell is neutral. r²SCAN relaxed a member in VASP 6.6.1 (a patched build), and any other functional is a single point on its structures, strained to its own lattice but for HSE06 and r²SCAN+rVV10. On the cases calculated so far, the main method missed its check against published measurements, most of them taken from abstracts or at second hand: against solutes' measured enthalpies of segregation to elements' surfaces, the sign was right in 63 of 69. The size was off by 85% (0.33 eV) at the median of 30, and typically 1.7 times the measured one, and the order was right in 87% of the pairs whose measurements differ by over 30%."], "members": [{"member": "(1 1 1)", "note": "The guests by themselves part the crystal by 2.2 Å, so the work is only what is left of it. A work under about 0.02 J/m², or a traction under about 0.5 GPa, is within its error of zero."}, {"member": "(1 0 0)", "r2SCAN": -31.9, "PBEsol": -29.6, "RPBE": -30.7, "r2SCAN+rVV10": -30.2}]}]}